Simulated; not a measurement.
{"material": "Pm-3m RuAl(100) on P6₃/mmc InGaO₃(11-20)", "family": "metals on semiconductors and insulators", "design": {"substrate": "InGaO3", "film": "RuAl", "fit": 1}, "method": "One abrupt interface between two stoichiometric slabs in vacuum, at 0 K, with the film strained to the substrate. Indices are on the axes of each space group's standard setting. Each crystal was relaxed beforehand in r²SCAN+rVV10 in VASP. The learned potential PET-MAD ranked its faces and endings, and with D3 chose the arrangement, and but for magnetic metals and some other magnets set the film's thinning and inner displacements and each slab's far face, which DFT holds as they are. r²SCAN+rVV10 in our DFT code (PAW, 480 eV, dipole correction) relaxed up to 6 Å on each side of the interface, and the same atoms of each slab alone, for up to three pairs of endings. The values are those of the pair with the highest work of separation less the cost of its two cuts, which is the potential's less what the bare slabs gain in DFT. Band edges are those of the unstrained bulk crystals in HSE06, plus any spin–orbit shift from r²SCAN in VASP, lined up by the atoms' potentials in each slab's middle, and followed to the interface along any field there.", "check_against_measurements": {"summary": "The barriers were compared with published measurements on 249 pairs, whatever face was measured and with a pair's two barriers related by its measured gap, and were 0.45 eV off for electrons and 0.53 for holes (root mean square), with the largest misses on wide gaps. Their differences between two substrates under one metal beat predicting none, though for electrons only narrowly without the gaps of over 5 eV, but those between two metals on one substrate didn't: they were 0.44 eV off against 0.38, though 70% of those measured at 0.2 eV or more had the right sign. The works were compared with those of 62 pairs, mostly from liquid drops on ceramics or glass and then raised by 28% (the median by which the solid metals' calculated surface energies exceed their liquids' measured surface tensions), and were 0.76 J/m² too high on average, most of all on nitrides, SiC and diamond, and their differences were worse than predicting none (1.04 against 0.54 J/m²). The dipole is unchecked. Where two metals' barriers were calculated to differ by 0.65 eV or more, the measured difference was typically a third of that, so a ranking of metals is the calculation's, and may not hold in real contacts. The 25 electron barriers that were calculated at 0.6 eV or less, with 1.5 eV or more for holes, were 0.5 eV too low on average. About a fifth of the library was added after this comparison: most of its magnets, ordered alloys and semimetals, every crystal of over 24 atoms, and those with Pr, Nd or a noble gas. Eleven electron barriers with those metals, seven of them Cr's, were then 0.77 eV off, or 0.43 without Cr on BN, which was 2.2 eV too low. Three more were stopped unfinished.", "properties": {"electron barrier": {"bar": "missed, with an error in a change of substrate of 0.63 eV, against a bar of 0.40 and 1.31 for predicting no change", "least_change_taken_as_resolved": "0.65 eV"}, "hole barrier": {"bar": "missed, with an error in a change of substrate of 0.80 eV, against a bar of 0.40 and 1.71 for predicting no change", "least_change_taken_as_resolved": "0.8 eV"}}, "failed": {"a barrier's change between two metals on one substrate": "an error of 0.44 eV, against a bar of 0.40 and 0.38 for predicting no change", "work of separation": "an error in a change of 1.04 J/m², against a bar of 0.45 and 0.54 for predicting no change"}}, "known_limit": "Against measurements of liquid metals on crystals with a gap, this method's works of separation did worse than predicting no change. They are those of ideal, clean faces, and can be many times the measured ones, above all on diamond, SiC and nitrides.", "warnings": ["Nothing tests how far the two crystals would react in time, or whether this interface could be grown. Other faces, endings or oxygen contents can give very different values."], "caution": "Some of these results are doubtful; see the notes after them.", "substrate": {"formula": "InGaO3", "space_group": "P6_3/mmc", "lattice_lengths_A": [3.322, 3.322, 12.027], "face": "(11-20)", "cells_in_the_ending": 1, "outer_planes_before_relaxing": "In₂Ga₂O₆, In₂Ga₂O₆ at 1.7 Å", "on_the_relaxed_bare_face": "each element's outermost atom lies at a depth of 0.0 Å for O, 0.2 Å for In and 0.3 Å for Ga", "hse06_gap_eV": 3.3, "r2scan_rvv10_gap_without_spin_orbit_coupling_eV": 2.19, "spin_orbit_coupling_included": true, "bare_ionisation_energy_eV": 7.21, "bare_electron_affinity_eV": 3.91}, "film": {"formula": "RuAl", "space_group": "Pm-3m", "lattice_lengths_A": [2.979, 2.979, 2.979], "face": "(100)", "cells_in_the_ending": 1, "outer_planes_before_relaxing": "Ru, Al at 1.5 Å, Ru at 3.0 Å", "on_the_relaxed_bare_face": "each element's outermost atom lies at a depth of 0.0 Å for Ru and 1.5 Å for Al", "note": "The lattice lengths are the unstrained crystal's, and the bare levels the strained film's.", "bare_work_function_eV": 4.65}, "fit": "8 cells of RuAl(100) on 1 of InGaO₃(11-20), with [010] along [1-100], in 69.2 Å² and 174 atoms; the film is strained by +0.9% and −3.4% in the plane and +1.5% along its normal", "values": {"electron_barrier_eV": 0.24, "hole_barrier_eV": 3.06, "work_of_separation_J_per_m2": 2.73, "shortest_distance_across_A": 2.06, "interface_dipole_eV": 0.5}, "standard_errors": {"electron_barrier_eV": 0.2, "hole_barrier_eV": 0.2, "interface_dipole_eV": 0.2}, "definitions": {"electron_barrier_eV": "The substrate's conduction edge less the Fermi level.", "hole_barrier_eV": "The Fermi level less the substrate's valence edge.", "work_of_separation_J_per_m2": "The energy to part the interface into two relaxed slabs, with the film still strained.", "shortest_distance_across_A": "The shortest distance between an atom of the substrate and one of the film.", "interface_dipole_eV": "How far joining raises the film's levels against the substrate's, from where a common vacuum level puts them.", "standard_errors": "Rough allowances for tied endings, a field in a slab, charge in r²SCAN's bands or a semimetal's gap on the k-mesh. They aren't statistical, and leave out the method's own error."}, "search": ["the learned potential PET-MAD, with D3's dispersion, relaxed 32 placings of 2 pairs of endings, and has a work of separation of 2.78 J/m² for this one", "InGaO₃ ends, before relaxing and in one cell of its face, in In₂Ga₂O₆, In₂Ga₂O₆ at 1.7 Å", "RuAl ends, before relaxing and in one cell of its face, in Ru, Al at 1.5 Å, Ru at 3.0 Å"], "other_endings": ["in the same DFT with RuAl ending in Al, Ru at 1.5 Å, Al at 3.0 Å, which ranks 0.56 J/m² behind: electron barrier −0.10 eV, hole barrier 3.40 eV, dipole −0.65 eV and work of separation 2.20 J/m², with a bare work function of 3.16 eV for RuAl and Al–O nearest across (its joined cell's furthest atom, of O, moved 1.32 Å; less sure, for charge in r²SCAN's own bands, a negative barrier, a rearranged joined cell and the start of a reaction or of mixing)"], "bonding": "shortest distance across 2.06 Å (Ru–O, the film's atom first); contacts within 1.17 times their covalent radii and 0.7 Å of both atoms' shortest: Ru–O 11.6 per nm² at 2.06–2.31 Å, Ru–In 5.8 per nm² at 2.64 Å, Ru–Ga 5.8 per nm² at 2.66–2.69 Å", "structure": {"cell_A": [[5.753, 0.0, 0.0], [0.0, 12.027, 0.0], [0.0, 0.0, 43.2]], "symbols": "In In Ga Ga O O O O O O In In Ga Ga O O O O O O In In Ga Ga O O O O O O In In Ga Ga O O O O O O In In Ga Ga O O O O O O In In Ga Ga O O O O O O In In Ga Ga O O O O O O In In Ga Ga O O O O O O In In Ga Ga O O O O O O In In Ga Ga O O O O O O In In Ga Ga O O O O O O Al Ru Al Ru Al Ru Al Ru Al Ru Al Ru Al Ru Al Ru Al Ru Al Ru Al Ru Al Ru Al Ru Al Ru Al Ru Al Ru Al Ru Al Ru Al Ru Al Ru Al Ru Al Ru Al Ru Al Ru Al Ru Al Ru Al Ru Al Ru Al Ru Al Ru Al Ru Al Ru", "substrate_atoms": 110, "positions_from_the_learned_potential_A": [[5.73, 11.67, 7.37], [0.03, 5.65, 7.37], [4.19, 2.96, 7.44], [1.57, 8.97, 7.44], [0.24, 3.33, 7.27], [5.51, 9.35, 7.27], [4.14, 1.07, 7.21], [1.91, 10.85, 7.17], [1.61, 7.08, 7.21], [3.85, 4.84, 7.16], [2.87, 0.06, 8.79], [2.88, 6.08, 8.78], [1.09, 2.98, 8.9], [4.67, 9.0, 8.9], [2.98, 2.9, 8.91], [2.77, 8.91, 8.91], [0.97, 1.01, 8.81], [4.65, 10.97, 9.07], [4.79, 7.02, 8.81], [1.11, 4.96, 9.07], [5.74, 0.05, 10.58], [0.01, 6.07, 10.58], [3.88, 3.02, 10.59], [1.87, 9.03, 10.59], [0.05, 2.94, 10.53], [5.7, 8.95, 10.53], [3.82, 1.06, 10.58], [1.88, 10.99, 10.53], [1.93, 7.07, 10.58], [3.88, 4.97, 10.53], [2.88, 0.0, 12.21], [2.88, 6.01, 12.21], [0.96, 3.01, 12.21], [4.79, 9.02, 12.21], [2.88, 3.01, 12.21], [2.88, 9.02, 12.21], [0.96, 1.05, 12.21], [4.79, 10.98, 12.21], [4.79, 7.07, 12.21], [0.96, 4.96, 12.21], [5.75, 0.0, 13.87], [5.75, 6.01, 13.87], [3.84, 3.01, 13.87], [1.92, 9.02, 13.87], [5.75, 3.01, 13.87], [5.75, 9.02, 13.87], [3.84, 1.05, 13.87], [1.92, 10.98, 13.87], [1.92, 7.07, 13.87], [3.84, 4.96, 13.87], [2.88, 0.0, 15.54], [2.88, 6.01, 15.54], [0.96, 3.01, 15.54], [4.79, 9.02, 15.54], [2.88, 3.01, 15.54], [2.88, 9.02, 15.54], [0.96, 1.05, 15.54], [4.79, 10.98, 15.54], [4.79, 7.07, 15.54], [0.96, 4.96, 15.54], [5.75, 0.0, 17.2], [5.75, 6.01, 17.2], [3.84, 3.01, 17.2], [1.92, 9.02, 17.2], [5.75, 3.01, 17.2], [5.75, 9.02, 17.2], [3.84, 1.05, 17.2], [1.92, 10.98, 17.2], [1.92, 7.07, 17.2], [3.84, 4.96, 17.2], [2.88, 0.0, 18.86], [2.88, 6.01, 18.86], [0.96, 3.01, 18.86], [4.79, 9.02, 18.86], [2.88, 3.01, 18.86], [2.88, 9.02, 18.86], [0.96, 1.05, 18.86], [4.79, 10.98, 18.86], [4.79, 7.07, 18.86], [0.96, 4.96, 18.86], [5.75, 0.0, 20.49], [5.75, 6.01, 20.49], [3.84, 3.01, 20.48], [1.91, 9.02, 20.49], [0.0, 3.01, 20.54], [5.75, 9.03, 20.54], [3.85, 1.04, 20.52], [1.91, 11.0, 20.52], [1.9, 7.05, 20.52], [3.84, 4.97, 20.52], [2.87, 0.0, 22.15], [2.88, 6.01, 22.15], [0.95, 3.01, 22.21], [4.8, 9.02, 22.21], [2.85, 3.0, 22.11], [2.9, 9.03, 22.11], [0.94, 1.04, 22.2], [4.81, 10.99, 22.2], [4.81, 7.06, 22.19], [0.93, 4.96, 22.2], [0.0, 12.02, 23.8], [0.0, 6.02, 23.79], [3.8, 3.01, 23.76], [1.94, 9.02, 23.75], [5.73, 3.01, 23.91], [0.01, 9.02, 23.91], [3.7, 1.09, 23.82], [2.03, 10.93, 23.79], [2.03, 7.11, 23.77], [3.71, 4.92, 23.79], [4.28, 6.02, 36.04], [2.84, 7.52, 34.74], [4.28, 6.02, 33.18], [2.84, 7.52, 31.71], [4.29, 6.03, 30.23], [2.83, 7.49, 28.73], [4.32, 6.02, 27.16], [2.76, 7.44, 25.69], [4.28, 3.02, 36.04], [2.84, 4.52, 34.74], [4.28, 3.01, 33.18], [2.84, 4.52, 31.71], [4.28, 3.01, 30.21], [2.87, 4.56, 28.72], [4.2, 3.0, 27.19], [2.89, 4.6, 25.67], [4.28, 0.01, 36.04], [2.84, 1.51, 34.74], [4.28, 0.01, 33.18], [2.84, 1.51, 31.71], [4.29, 0.01, 30.22], [2.85, 1.48, 28.7], [4.32, 0.06, 27.15], [2.78, 1.43, 25.64], [4.28, 9.03, 36.04], [2.84, 10.53, 34.74], [4.28, 9.03, 33.18], [2.84, 10.53, 31.71], [4.27, 9.02, 30.22], [2.84, 10.56, 28.72], [4.16, 8.99, 27.3], [2.83, 10.61, 25.67], [1.4, 6.02, 36.04], [5.72, 7.52, 34.74], [1.4, 6.02, 33.18], [5.72, 7.52, 31.71], [1.39, 6.01, 30.23], [5.72, 7.53, 28.71], [1.36, 6.04, 27.19], [5.64, 7.75, 25.78], [1.4, 3.02, 36.04], [5.72, 4.52, 34.74], [1.4, 3.01, 33.18], [5.72, 4.52, 31.71], [1.41, 3.02, 30.21], [5.71, 4.52, 28.71], [1.51, 3.06, 27.33], [0.09, 4.3, 25.79], [1.4, 0.01, 36.04], [5.72, 1.51, 34.74], [1.4, 0.01, 33.18], [5.72, 1.51, 31.71], [1.39, 0.01, 30.22], [5.72, 1.52, 28.69], [1.36, 11.96, 27.19], [0.18, 1.74, 25.78], [1.4, 9.03, 36.04], [5.72, 10.53, 34.74], [1.4, 9.03, 33.18], [5.72, 10.53, 31.71], [1.4, 9.03, 30.21], [5.7, 10.52, 28.7], [1.48, 9.04, 27.23], [5.57, 10.3, 25.79]], "relaxed_positions_A": [[5.73, 11.67, 7.37], [0.03, 5.65, 7.37], [4.19, 2.96, 7.44], [1.57, 8.97, 7.44], [0.24, 3.33, 7.27], [5.51, 9.35, 7.27], [4.14, 1.07, 7.21], [1.91, 10.85, 7.17], [1.61, 7.08, 7.21], [3.85, 4.84, 7.16], [2.87, 0.06, 8.79], [2.88, 6.08, 8.78], [1.09, 2.98, 8.9], [4.67, 9.0, 8.9], [2.98, 2.9, 8.91], [2.77, 8.91, 8.91], [0.97, 1.01, 8.81], [4.65, 10.97, 9.07], [4.79, 7.02, 8.81], [1.11, 4.96, 9.07], [5.74, 0.05, 10.58], [0.01, 6.07, 10.58], [3.88, 3.02, 10.59], [1.87, 9.03, 10.59], [0.05, 2.94, 10.53], [5.7, 8.95, 10.53], [3.82, 1.06, 10.58], [1.88, 10.99, 10.53], [1.93, 7.07, 10.58], [3.88, 4.97, 10.53], [2.88, 0.0, 12.21], [2.88, 6.01, 12.21], [0.96, 3.01, 12.21], [4.79, 9.02, 12.21], [2.88, 3.01, 12.21], [2.88, 9.02, 12.21], [0.96, 1.05, 12.21], [4.79, 10.98, 12.21], [4.79, 7.07, 12.21], [0.96, 4.96, 12.21], [5.75, 0.0, 13.87], [5.75, 6.01, 13.87], [3.84, 3.01, 13.87], [1.92, 9.02, 13.87], [5.75, 3.01, 13.87], [5.75, 9.02, 13.87], [3.84, 1.05, 13.87], [1.92, 10.98, 13.87], [1.92, 7.07, 13.87], [3.84, 4.96, 13.87], [2.88, 0.0, 15.54], [2.88, 6.01, 15.54], [0.96, 3.01, 15.54], [4.79, 9.02, 15.54], [2.88, 3.01, 15.54], [2.88, 9.02, 15.54], [0.96, 1.05, 15.54], [4.79, 10.98, 15.54], [4.79, 7.07, 15.54], [0.96, 4.96, 15.54], [5.75, 0.0, 17.2], [5.75, 6.01, 17.2], [3.84, 3.01, 17.2], [1.92, 9.02, 17.2], [5.75, 3.01, 17.2], [5.75, 9.02, 17.2], [3.84, 1.05, 17.2], [1.92, 10.98, 17.2], [1.92, 7.07, 17.2], [3.84, 4.96, 17.2], [2.88, 0.0, 18.86], [2.88, 6.01, 18.86], [0.96, 3.01, 18.86], [4.79, 9.02, 18.86], [2.88, 3.01, 18.86], [2.88, 9.02, 18.86], [0.96, 1.05, 18.86], [4.79, 10.98, 18.86], [4.79, 7.07, 18.86], [0.96, 4.96, 18.86], [5.75, 0.0, 20.51], [5.75, 6.02, 20.51], [3.84, 3.0, 20.49], [1.91, 9.02, 20.49], [-0.0, 3.0, 20.53], [5.75, 9.02, 20.53], [3.84, 1.04, 20.52], [1.91, 10.99, 20.52], [1.91, 7.05, 20.52], [3.84, 4.97, 20.51], [2.87, -0.0, 22.17], [2.88, 6.0, 22.16], [0.95, 3.01, 22.21], [4.8, 9.02, 22.21], [2.85, 3.01, 22.1], [2.9, 9.03, 22.1], [0.94, 1.05, 22.18], [4.81, 10.99, 22.19], [4.81, 7.06, 22.18], [0.94, 4.97, 22.18], [0.0, 12.03, 23.81], [-0.0, 6.03, 23.81], [3.8, 3.01, 23.76], [1.95, 9.02, 23.77], [5.73, 3.01, 23.9], [0.02, 9.02, 23.9], [3.69, 1.11, 23.83], [2.04, 10.92, 23.83], [2.04, 7.12, 23.8], [3.7, 4.9, 23.83], [4.31, 6.02, 36.06], [2.87, 7.52, 34.76], [4.31, 6.02, 33.2], [2.87, 7.52, 31.73], [4.33, 6.02, 30.24], [2.86, 7.48, 28.73], [4.36, 5.97, 27.18], [2.91, 7.41, 25.65], [4.31, 3.01, 36.06], [2.87, 4.51, 34.76], [4.31, 3.01, 33.2], [2.87, 4.51, 31.73], [4.3, 3.01, 30.22], [2.88, 4.56, 28.72], [4.22, 3.01, 27.21], [2.79, 4.62, 25.66], [4.31, 0.0, 36.06], [2.87, 1.51, 34.76], [4.31, 0.0, 33.2], [2.87, 1.51, 31.73], [4.33, -0.0, 30.24], [2.88, 1.46, 28.72], [4.36, 0.08, 27.19], [2.78, 1.41, 25.66], [4.31, 9.02, 36.06], [2.87, 10.53, 34.76], [4.31, 9.02, 33.2], [2.87, 10.53, 31.73], [4.3, 9.03, 30.23], [2.86, 10.57, 28.71], [4.2, 9.0, 27.36], [2.96, 10.63, 25.66], [1.43, 6.02, 36.06], [5.74, 7.52, 34.76], [1.43, 6.02, 33.2], [5.74, 7.52, 31.73], [1.41, 6.01, 30.24], [5.75, 7.53, 28.72], [1.38, 6.08, 27.2], [5.6, 7.74, 25.81], [1.43, 3.01, 36.06], [5.74, 4.51, 34.76], [1.43, 3.01, 33.2], [5.74, 4.51, 31.73], [1.43, 3.01, 30.23], [5.73, 4.51, 28.71], [1.53, 3.02, 27.38], [0.18, 4.29, 25.8], [1.43, 0.0, 36.06], [5.74, 1.51, 34.76], [1.43, 0.0, 33.2], [5.74, 1.51, 31.73], [1.41, 0.01, 30.24], [5.74, 1.51, 28.71], [1.38, 11.95, 27.19], [0.19, 1.73, 25.8], [1.43, 9.02, 36.06], [5.74, 10.53, 34.76], [1.43, 9.02, 33.2], [5.74, 10.53, 31.73], [1.44, 9.03, 30.23], [5.75, 10.52, 28.71], [1.53, 9.02, 27.21], [5.55, 10.3, 25.8]], "largest_force_eV_per_A": 0.073}, "notes_on_the_results": {"warnings": ["The Fermi level has reached r²SCAN's own conduction band, whose carriers hold it back, so the barriers are less sure. The edges are read just behind the relaxed atoms."]}, "run_times": ["structure search with the learned potential PET-MAD and D3 (174 atoms): 333 s on 16 vCPUs (Intel Xeon).", "r²SCAN+rVV10 potentials and edges of a bulk crystal in our DFT code (10 atoms): 6 s on 16 vCPUs (AMD EPYC).", "HSE06 band edges of a bulk crystal in our DFT code (10 atoms): 8 s on 16 vCPUs (AMD EPYC).", "r²SCAN+rVV10 relaxation of a slab in our DFT code, 5 runs (64 to 174 atoms): 47 to 1,008 s each on 16 vCPUs (AMD EPYC).", "r²SCAN+rVV10 single point of a slab in our DFT code, 2 runs (174 atoms): 211 to 415 s each on 60 vCPUs (AMD EPYC).", "r²SCAN+rVV10 single point of a slab in our DFT code, 3 runs (64 to 110 atoms): 46 to 169 s each on 16 vCPUs (AMD EPYC, Intel Xeon)."]}